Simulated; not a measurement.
{"formula": "Li3BaTcN3", "space_group": "R-3", "property": "effective masses", "method": {"name": "r²SCAN without spin–orbit coupling or phonons, as the bare bands' conductivity masses, averaged over each edge's carriers at 300 K", "program": "The DFT code and BoltzTraP2 26.3.1", "known_error": "In our tests against HSE06 with spin–orbit coupling, r²SCAN's mean masses were 8% off for the electrons of 12 semiconductors and 13% off for the holes of nine, which were mostly too light."}, "notes": ["A carrier's mass is the harmonic mean over directions.", "The distance to the next band is the least at one k-point, among the states within 0.1 eV of the edge.", "Coordinates of k are in the reciprocal axes of the conventional cell."], "structure": {"cell": {"a": 5.97, "c": 19.893}, "sites": [["Li", "18f", 0.0258, 0.3915, 0.3676], ["Ba", "6c", 0, 0, 0.163], ["Tc", "6c", 0, 0, 0.4375], ["N", "18f", 0.0045, 0.2956, 0.5959]], "relaxed_in": "r²SCAN", "starting_structure": "a guess, made by putting other elements into a structure that a learned potential had relaxed, and scaling its cell"}, "values": {"electron_mass_mₑ": 1.5, "electron_masses_by_direction_mₑ": {"in the ab plane": 1.4, "along c": 1.8}, "electron_density_of_states_mass_mₑ": 4.2, "effective_density_of_conduction_states_at_300_K_per_cm3": 2.1e+20, "conduction_bottom_at": "zone-boundary point k = (0.5, 0, 0.5)", "distance_to_the_next_conduction_band_eV": 0.24, "hole_mass_mₑ": 1.7, "hole_masses_by_direction_mₑ": {"in the ab plane": 1.2, "along c": 5.6}, "hole_density_of_states_mass_mₑ": 6.6, "effective_density_of_valence_states_at_300_K_per_cm3": 4.2e+20, "valence_top_at": "near k = (0.25, 0.36, 0.88)", "distance_to_the_next_valence_band_eV": 0.05}, "ground_state": {"method": "r²SCAN", "program": "dft", "energy_above_hull_meV_per_atom": 0, "magnetic_order": "none"}, "notes_on_the_results": {"notes": ["The remaining notes are on the crystal's structure and ground state.", "At its size, the gap in r²SCAN is typically 20 to 40% too narrow, by our tests, and can be under half the real one."]}, "run_times": {"this_property": ["r²SCAN single point with band energies, 5 runs (16 atoms, 128 k-points): from 7 s (bands at 271 k-points) to 20 s (bands at 320 k-points) on 16 vCPUs, summing to 70 s.", "r²SCAN single point with band energies (16 atoms, 128 k-points, bands at 1 k-point): 13 s on 4 vCPUs (Intel Xeon).", "BoltzTraP2, band interpolation and Boltzmann transport (16 atoms, 5 bands, 536 irreducible k-points): 6 s on 4 vCPUs (AMD EPYC).", "Together these used 20 vCPU-minutes."]}}